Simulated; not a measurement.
{"film": "amorphous In–Ga–Zn oxide (In:Ga:Zn = 3:2:1)", "defect": "an oxygen vacancy", "series": "Oxygen vacancies in amorphous In–Ga–Zn oxide (In:Ga:Zn = 3:2:1), from site to site", "method": "Plane-wave PAW DFT in our DFT code, at the one k-point (¼, ¼, ¼) and at the film's own fixed lattice. r²SCAN found the structures, with the middle of a smooth cutoff at 330 eV in the searches and then at 540 eV. HSE06, DD-PBE0 and HISS are single points at those structures, at 510 eV. DD-PBE0 has 1/ε∞ = 0.267 of exact exchange, by the film's calculated ε∞, and HISS is a double range-separated hybrid. An even number of electrons was relaxed without spin, and then tested for a lower magnetic state in r²SCAN, but in the hybrids only at saddles with a narrow gap. \"HSE06, relaxed\" is no single point, but has each structure converged again in HSE06. At each charge DFT relaxed starting structures about the site, and for a full shell that stayed there a learned potential proposed more. The lowest form at the site was taken, which needn't be the lowest in the cell. Where hops were searched, it then settled, step by step, into any lower minimum that it reaches with its electrons kept, either over less than 0.2 eV or, if that minimum is no hop away, by a way no higher than its lowest hop. Values are for the settled form unless they say otherwise. A vacancy lies at that O site of the perfect film which is left over when all O are matched to those by the least movement, so it can move while trapped electrons stay on some of the same metals. An ionised one often settles at another site, and its main level then includes that move. Annealing, which wasn't done, would let an ionised one find lower sites and the glass close up further about it, and so raise its levels. A hop moves an O or H by over 1.5 Å to another site, or changes what an H is bonded to. It keeps any trapped electrons at every minimum and saddle on its way, and in r²SCAN has a barrier back of at least 0.15 eV. Its barrier is r²SCAN's highest saddle over the start, with no zero-point energy or correction for images. Where it has several, those within 0.1 eV of that one were tested too, and some lower ones, as where its prefactor is large. Its rate adds the waiting time over any of them that lengthens the wait by a quarter or more in some method. An untested one may still be the slowest. A rate is along that one way, and counts no time in any minimum but the start. A hop's end may fall further. A single hop may be undone, so these aren't the activation energies of diffusion. Climbing-image nudged elastic bands (NEBs) ran towards the likeliest neighbouring minima. A saddle was sought at each hump, and any that converged was relaxed down both sides, until saddles, or NEBs with no hump, joined the two ends, or a few rounds had run. The lowest hops found are given, with each sort of end in turn. Rates are from harmonic transition-state theory with quantum modes and no thermal expansion, times Skodje and Truhlar's tunnelling factor for a parabolic barrier. A prefactor is one saddle's rate divided by exp(−barrier/kT), so it includes the zero-point energy, which the barrier leaves out. Every method's rate has r²SCAN's prefactor, in which any other mode within 15 cm⁻¹ of zero counts as 15. The modes are the whole cell's, at the lower cutoff. Structures and charges are r²SCAN's. In, Ga and Zn count as bonded to O within 2.65, 2.35 and 2.5 Å, and to H within 2.45, 2.2 and 2.25. A bond to O is broken or made if it passes that by 0.15 Å on both sides. Coordinates are in Å from the O, the vacant site, the H or the middle of two H.", "film's_making": "The film is modelled by 8 cubic, periodic and stoichiometric cells of 174 atoms, with no surface and no hydrogen of their own. A learned potential cooled each from a melt, at 10 K/ps from 1,900 to 700 K, at no pressure. r²SCAN relaxed the cells to zero pressure, though a cube keeps a shear stress of about 1 GPa, and aged them: it put a vacancy (neutral, and +2) or a proton at each O, or a hydride beside each metal atom, relaxed, undid that and relaxed again, and kept any form that was over 0.04 eV lower with no O–O or metal–metal bond. A wider search can still find lower ones. A sputtered or ALD film isn't made so, and its structure may differ.", "known_errors": "At 34 sites r²SCAN's search was repeated with twice the effort and another seed. Of their 50 lowest barriers, 37 stayed within 0.05 eV. The rest moved by a median of 24%, and three several-fold, mostly as the defect began in another form. At the full cutoff and with opposite finite differences, 12 hops' r²SCAN prefactors moved by 0.08 of a decade (root mean square; 20%), but the harmonic approximation itself wasn't tested. Converged again in cells eight times as large, in r²SCAN at the lower cutoff, 61 barriers moved by 0.10 eV (root mean square; 12% of their mean), and most where the defect rearranges the film widely. Nine more had saddles whose filled level lay over r²SCAN's conduction edge or within 0.3 eV of it, and at least four of those ionised. Even with their electrons kept at the defect, the nine fell by 25% on average (17% in HSE06 at those structures), and two by over 75%. At the same structures, 31 r²SCAN barriers differed in VASP by 0.05 eV (root mean square; 6%). Against the RPA at the same structures, 36 barriers of defects with H were on average 12% lower in r²SCAN, and 7 to 8% in HSE06 and DD-PBE0, while HISS's scattered by 12%. For 24 of bare vacancies, the root mean square difference was 5% in HSE06 and DD-PBE0, 10% in r²SCAN and 14% in HISS. ", "lab_check": "We found no measured barrier or rate that is known to be this defect's, so these values are unchecked. Models of films' anneals and transistors' drift that were built on like calculations have missed their tests against measurements.", "cell": {"atoms": "In36 Ga24 Zn12 O102", "side_Å": 13.07, "film's_density_g/cm³": 6.15}, "site": "cell 7, site 76 (In3), an O that was chosen at random, apart from its cell's others", "charges": [{"charge": "+2", "start": {"vacant_O_site_in_the_perfect_film,_which_isn't_the_chosen_one": {"its_metals_(and_how_many_O_each_has)": "In at 2.11 Å (5 O), In at 2.15 Å (6 O), In at 2.22 Å (6 O), In at 2.40 Å (6 O)", "Bader_charge_e": -1.3, "electron's_potential_energy_over_the_mean_at_O_eV": 0.26}}, "search": "21 relaxations at neighbouring places, 46 NEBs and 44 saddles", "hops": [{"hop": "the vacancy moves", "saddles_on_the_way": 2, "at_the_highest": "a rearrangement on the way", "film's_change": {"furthest_move": "O by 2.36 Å", "move_over_0.5_Å": "2 O and 1 In", "bonds_broken": "6 In–O and 1 Ga–O", "bonds_made": "3 In–O"}, "saddle": {"its_unstable_mode_moves_most": "O", "moving_O's_metals": "In at 2.07 Å (5 O), In at 2.11 Å (5 O), In at 2.27 Å (6 O)", "atoms_within_3.5_Å_of_the_moving_O_xyz": "O 0.00 0.00 0.00; In 1.71 -1.07 0.47; In 0.46 2.01 -0.46; In -1.40 -1.78 -0.15; O -1.67 2.16 0.29; O 0.27 -2.57 0.94; O 2.49 1.24 0.03; O -2.14 -0.41 -1.75; In -1.59 1.09 2.05; Ga -0.68 0.09 -2.84; O -2.73 -0.43 1.10; O 0.08 1.78 -2.55; O 2.30 -2.41 -0.97"}, "end": {"metals_about_the_emptied_site": "In3Ga"}, "end_over_the_start_eV": {"r²SCAN": 0.5, "HSE06": 0.56, "DD-PBE0": 0.58, "HISS": 0.66, "HSE06, relaxed": 0.54}, "barrier_eV": {"r²SCAN": 0.79, "HSE06": 0.87, "DD-PBE0": 0.89, "HISS": 1.01}, "barrier's_range_across_methods": {"eV": 0.22, "percent_of_their_mean": 25}, "notes": ["At the saddle, relaxing in HSE06 led to another structure, with a move of 1.1 Å, so that has no value.", "It has no rates, as the start or the saddle has another imaginary mode, or the saddle none."]}, {"hop": "the vacancy moves", "saddles_on_the_way": 2, "film's_change": {"furthest_move": "O by 1.96 Å", "move_over_0.5_Å": "4 O and 2 In", "bonds_broken": "3 In–O and 1 Ga–O", "bonds_made": "3 In–O"}, "saddle": {"its_unstable_mode_moves_most": "O", "moving_O's_metals": "In at 1.99 Å (4 O), In at 2.08 Å (5 O)", "atoms_within_3.5_Å_of_the_moving_O_xyz": "O 0.00 0.00 0.00; In -1.50 1.08 -0.74; In 1.29 -0.44 1.57; O 0.25 -2.25 1.47; In -1.87 -1.65 1.40; O 2.17 1.49 1.42; O -2.55 -0.52 -1.75; In 2.81 1.32 -0.67; O 2.99 -0.85 -0.85; O 0.38 -2.57 -1.99; O -0.32 2.90 1.63; In 1.84 -1.14 -2.55; O -2.83 1.94 0.51", "imaginary_wavenumber_cm⁻¹": 163}, "end": {"metals_about_the_emptied_site": "In4"}, "end_over_the_start_eV": {"r²SCAN": 0.31, "HSE06": 0.39, "DD-PBE0": 0.41, "HISS": 0.5, "HSE06, relaxed": 0.38}, "barrier_eV": {"r²SCAN": 0.9, "HSE06": 1.03, "DD-PBE0": 1.06, "HISS": 1.24, "HSE06, relaxed": 1.02}, "barrier's_range_across_methods": {"eV": 0.34, "percent_of_their_mean": 32}, "zero-point_change_eV": -0.06, "rates": {"100 °C": {"prefactor_THz": 320.0, "log10_of_the_rate_per_second": {"r²SCAN": 2.3, "HSE06": 0.6, "DD-PBE0": 0.2, "HISS": -2.3, "HSE06, relaxed": 0.7}, "range_in_decades": 4.6}, "250 °C": {"prefactor_THz": 260.0, "log10_of_the_rate_per_second": {"r²SCAN": 5.7, "HSE06": 4.5, "DD-PBE0": 4.2, "HISS": 2.4, "HSE06, relaxed": 4.6}, "range_in_decades": 3.3}, "400 °C": {"prefactor_THz": 240.0, "log10_of_the_rate_per_second": {"r²SCAN": 7.6, "HSE06": 6.7, "DD-PBE0": 6.4, "HISS": 5.1, "HSE06, relaxed": 6.7}, "range_in_decades": 2.5}}}, {"hop": "the vacancy moves", "saddles_on_the_way": 2, "at_the_highest": "a rearrangement on the way", "film's_change": {"furthest_move": "O by 1.53 Å", "move_over_0.5_Å": "2 O and 2 In", "bonds_broken": "4 In–O and 1 Zn–O", "bonds_made": "3 In–O"}, "saddle": {"its_unstable_mode_moves_most": "O", "moving_O's_metals": "Ga at 1.89 Å (5 O), In at 2.06 Å (5 O)", "atoms_within_3.5_Å_of_the_moving_O_xyz": "O 0.00 0.00 0.00; Ga -0.13 0.56 1.80; In 1.41 -1.50 0.08; O 0.74 -1.31 2.18; In -0.75 -0.76 -2.48; O -0.90 1.25 -2.43; O -0.23 2.54 1.44; Zn 1.25 2.67 0.15; O 1.22 -1.64 -2.17; O -1.80 0.15 2.45; In -2.88 -1.56 0.14; O -2.84 -0.69 -1.73", "imaginary_wavenumber_cm⁻¹": 88}, "end": {"metals_about_the_emptied_site": "InGaZn"}, "end_over_the_start_eV": {"r²SCAN": 0.71, "HSE06": 0.91, "DD-PBE0": 0.95, "HISS": 1.21, "HSE06, relaxed": 0.89}, "barrier_eV": {"r²SCAN": 0.94, "HSE06": 1.1, "DD-PBE0": 1.14, "HISS": 1.37, "HSE06, relaxed": 1.1}, "barrier's_range_across_methods": {"eV": 0.43, "percent_of_their_mean": 39}, "zero-point_change_eV": -0.08, "rates": {"100 °C": {"prefactor_THz": 550.0, "log10_of_the_rate_per_second": {"r²SCAN": 2.1, "HSE06": -0.1, "DD-PBE0": -0.7, "HISS": -3.8, "HSE06, relaxed": -0.1}, "range_in_decades": 5.9}, "250 °C": {"prefactor_THz": 410.0, "log10_of_the_rate_per_second": {"r²SCAN": 5.6, "HSE06": 4.0, "DD-PBE0": 3.6, "HISS": 1.4, "HSE06, relaxed": 4.0}, "range_in_decades": 4.2}, "400 °C": {"prefactor_THz": 370.0, "log10_of_the_rate_per_second": {"r²SCAN": 7.6, "HSE06": 6.3, "DD-PBE0": 6.0, "HISS": 4.3, "HSE06, relaxed": 6.3}, "range_in_decades": 3.3}}}]}, {"charge": "0", "start": {"vacant_O_site_in_the_perfect_film": {"its_metals_(and_how_many_O_each_has)": "In at 2.08 Å (6 O), In at 2.13 Å (5 O), In at 2.27 Å (6 O)", "Bader_charge_e": -1.27, "electron's_potential_energy_over_the_mean_at_O_eV": 0.18}, "trapped_electrons": {"of_the_highest_filled_level": "In with 3 O has 19% (and gains 0.59 e), In with 5 O has 16% (and gains 0.48 e)", "closest_of_those_metals": "In–In at 2.90 Å, against 3.59 in the perfect film"}}, "search": "14 relaxations at neighbouring places, 19 NEBs and 21 saddles", "ionising": "It can give electrons to the conduction band. In r²SCAN the lowest such way found has its top 0.55 eV over the start. That is only an upper bound, and has no rate, since the band lies well over its true edge at this k-point. That way is lower than any hop that was found at this charge, so in r²SCAN it would probably ionise first.", "hops": [{"hop": "the vacancy moves", "saddles_on_the_way": 3, "film's_change": {"furthest_move": "O by 2.86 Å", "move_over_0.5_Å": "3 O and 1 In", "bonds_broken": "3 In–O", "bonds_made": "3 In–O"}, "saddle": {"its_unstable_mode_moves_most": "O", "moving_O's_metals": "In at 2.02 Å (5 O), In at 2.12 Å (5 O)", "atoms_within_3.5_Å_of_the_moving_O_xyz": "O 0.00 0.00 0.00; In -1.65 -0.96 -0.67; In -0.75 1.58 1.21; In 0.54 1.74 -1.99; O -2.65 0.95 0.44; O 1.20 2.02 1.66; Ga 2.93 -0.70 -1.15; O 2.19 0.38 -2.39; O 2.11 -2.35 -0.96; O 3.29 -0.43 0.73; O 1.68 -1.21 2.72; O -1.13 -2.56 -2.01; In 2.30 -2.34 1.09", "imaginary_wavenumber_cm⁻¹": 96}, "end": {"trapped_electrons": {"of_the_highest_filled_level": "In with 3 O has 32% (and gains 0.88 e), In with 5 O has 7% (and gains 0.20 e)", "closest_of_those_metals": "In–In at 3.49 Å, against 3.85 in the perfect film"}, "metals_about_the_emptied_site": "In4"}, "end_over_the_start_eV": {"r²SCAN": 0.34, "HSE06": 0.42, "DD-PBE0": 0.43, "HISS": 0.48, "HSE06, relaxed": 0.4}, "barrier_eV": {"r²SCAN": 1.31, "HSE06": 1.41, "DD-PBE0": 1.43, "HISS": 1.57, "HSE06, relaxed": 1.4}, "barrier's_range_across_methods": {"eV": 0.27, "percent_of_their_mean": 19}, "zero-point_change_eV": -0.02, "rates": {"100 °C": {"prefactor_THz": 18.0, "log10_of_the_rate_per_second": {"r²SCAN": -4.4, "HSE06": -5.8, "DD-PBE0": -6.1, "HISS": -8.0, "HSE06, relaxed": -5.7}, "range_in_decades": 3.6}, "250 °C": {"prefactor_THz": 17.0, "log10_of_the_rate_per_second": {"r²SCAN": 0.7, "HSE06": -0.4, "DD-PBE0": -0.5, "HISS": -1.9, "HSE06, relaxed": -0.3}, "range_in_decades": 2.6}, "400 °C": {"prefactor_THz": 17.0, "log10_of_the_rate_per_second": {"r²SCAN": 3.5, "HSE06": 2.7, "DD-PBE0": 2.5, "HISS": 1.5, "HSE06, relaxed": 2.7}, "range_in_decades": 2.0}}}]}], "note_on_the_runs": "A run of rough relaxations has up to four, with the time of all and the steps of the longest.", "run_times": ["rough r²SCAN relaxations of a search, in our DFT code, 11 runs (173 atoms): 179 to 2,160 s each on 4 vCPUs (AMD EPYC, Intel Xeon).", "rough r²SCAN bands, with their saddles and descents, in our DFT code, 26 runs (173 atoms): 206 to 5,497 s each on 8 vCPUs (AMD EPYC, Intel Xeon).", "rough r²SCAN bands, with their saddles and descents, in our DFT code, 39 runs (173 atoms): 226 to 2,779 s each on 4 vCPUs (AMD EPYC, Intel Xeon).", "r²SCAN saddle search and single point, in our DFT code, 5 runs (173 atoms): 206 to 316 s each on 8 vCPUs (AMD EPYC).", "single points in HSE06, DD-PBE0, HISS, with the search for lower states, in our DFT code, 8 runs (173 atoms): 43 to 108 s each on one H100.", "HSE06 saddle search and single point, in our DFT code, 4 runs (173 atoms): 31 to 63 s each on one H100.", "r²SCAN relaxation and single point, in our DFT code, 4 runs (173 atoms): 184 to 231 s each on 8 vCPUs (AMD EPYC).", "HSE06 relaxation and single point, in our DFT code, 4 runs (173 atoms): 24 to 31 s each on one H100.", "the whole cell's rough r²SCAN force constants, by finite differences, in our DFT code, 6 runs (173 atoms): 195 to 242 s each on one H100."]}